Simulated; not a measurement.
{"property": "ideal shear strength", "host": "InP", "host_structure": "zinc-blende", "load": "shear on (1 1 1) along [1 1 -2]", "guest": "Si on 1 of 8 P sites", "cell": "In8P7Si", "series": ["The ideal strength of zinc-blende InP in shear on (1 1 1) along [1 1 -2], with a guest on 1 of 8 P sites", "The ideal strength of zinc-blende InP in shear on (1 1 1) along [1 1 -2], by its share of Si on P sites"], "definition": "The crystal's (1 1 1) planes, whose normal is z, are sheared evenly towards [1 1 -2], which is x, with its atoms and the other five stresses relaxed. The guests form an ordered, neutral superlattice, whether or not so much would dissolve. Its planes of guests can set the peak, so a random solution's strength may be quite different. The ideal strength is the first peak of the true stress against the engineering strain, along a path that keeps the cell's periodicity and the symmetry that the load leaves. It is an upper bound for a crystal with no defects, and real ones usually fail far below it.", "method": "r²SCAN, PBEsol and RPBE each relaxed the crystal and followed its own path, in VASP 6.6.1 (a patched build), in a cell of 16 atoms with 216 k-points and Gaussian smearing of 0.1 eV. All values are from plane waves to 600 eV and the PAW datasets In_d_GW, P_h and Si. Stresses were corrected for the basis's Pulay stress. An optimiser of ours relaxed whatever the load's symmetry leaves free, until what was left should change the stress by about 1% or 0.02 GPa, though a point, even the peak, can be some 6% high where the crystal is about to give way. The highest point was then nudged, within that symmetry, and relaxed again more tightly. A fall of under 2% or 0.1 GPa isn't counted as a peak. The peak is the highest calculated point, so its strain can be off by half a step, and its stress can be about 2% low. HSE06 is a single point at r²SCAN's peak, on 8 k-points. Its stress is the slope of its energy along that path, with r²SCAN's change to the finer mesh added, so it only estimates its own peak. The runs had no spin, and at the highest stress a start from parallel moments found no lower state. With no load, the cell was also relaxed from a shake, which found nothing over 0.015 eV lower. It was then relaxed with each unlike bond of the guest pulled open by 1 Å, which found nothing over 0.01 eV lower. The pure host's path, on its own usual k-mesh, was tested near its highest stress, and further back if it was unstable there. The test took the phonons by finite displacements (Phonopy), at the 16 wavevectors of a supercell of 32 atoms with 48 k-points, and long waves in every direction from the elastic constants under that stress. It misses instabilities at other wavevectors, and any that has healed by that strain. Wavevectors are in the conventional cell's reciprocal vectors. Gaps are those on the k-mesh. There is no spin–orbit coupling, zero-point motion or temperature.", "known_errors": "Values of this sort haven't been checked against measurements. In a sample of cases, a finer k-mesh with less smearing moved most peaks by under 1%, but several metals' by up to 7%. Where a curve pauses, the mesh can also decide whether that pause counts as the first peak, and so change the value severalfold. Single points in a second code, our DFT code, on the same structures gave most peak stresses within 2%, and all over 1 GPa within 6%. Where PBEsol's peak was estimated in the same way as HSE06's, as a test, it missed that functional's own by 1% at the median, but by over 10% in a few cases. With free carriers the first slope is less certain than the peak. On the finer mesh with less smearing it rose by 6% with B in Si, though it didn't move with Si in AlN.", "peak_stress_GPa": {"r2SCAN": 4.45, "PBEsol": 3.7, "RPBE": 4.06, "HSE06": 5.01}, "agreement": "The methods span 1.31 GPa, or 30% of their mean size.", "strain_at_the_peak_percent": {"r2SCAN": 38.5, "PBEsol": 33.5, "RPBE": 38.5}, "how_the_path_ends": {"r2SCAN, PBEsol and RPBE": "The stress passes through a smooth peak."}, "earlier_instability": "Whether a distortion that the path forbids sets in earlier wasn't tested. In r²SCAN, in the pure host, no tested phonon or long wave is clearly unstable at a strain of 31.5%, where the stress is 96% of its highest.", "pure_host_peak_stress_on_the_same_k_points_GPa": {"r2SCAN": 4.76, "PBEsol": 3.98, "RPBE": 4.41}, "change_from_the_pure_host_percent": {"r2SCAN": -6.4, "PBEsol": -6.9, "RPBE": -7.9}, "agreement_on_the_change": "The methods agree on the sign. They span 1.5 percentage points, or 21% of their mean size.", "unstrained_crystal": {"space_group": "F-43m (216)", "conventional_cell_to_which_the_indices_refer_as_a_mean_over_the_supercell": {"r2SCAN": {"a_ang": 5.925}, "PBEsol": {"a_ang": 5.896}, "RPBE": {"a_ang": 6.038}}, "volume_that_the_guest_adds_good_to_about_1_r2SCAN_ang3": 4.0, "structure_r2SCAN": {"cell_ang": [[-2.419, 4.19, 6.842], [-2.419, -4.19, 6.842], [4.838, 0.0, 6.842]], "atoms_ang": ["In 0.000 0.000 0.003", "In 2.416 0.000 3.420", "P 2.425 0.000 5.983", "In -1.208 -2.092 3.420", "P -1.212 -2.100 5.983", "In 1.208 -2.093 6.843", "P 1.212 -2.100 9.412", "In -1.208 2.092 3.420", "P -1.212 2.100 5.983", "In 1.208 2.093 6.843", "P 1.212 2.100 9.412", "In -2.416 0.000 6.843", "P -2.425 0.000 9.412", "In 0.000 0.000 10.260", "P 0.000 0.000 12.829", "Si 0.000 0.000 2.566"]}}, "path_r2SCAN": {"columns": ["strain_percent", "stress_GPa", "energy_meV_per_atom", "volume_change_percent", "strain_along_z_percent", "the_In–P_bond_that_stretches_most_ang", "gap_eV"], "rows": ["0.0 | 0.0 | 0.0 | 0.0 | 0.0 | 2.563 | 0.0", "1.4 | 0.25 | 0.3 | 0.0 | 0.0 | 2.565 | 0.0", "3.5 | 0.62 | 1.8 | 0.0 | -0.1 | 2.568 | 0.0", "7.0 | 1.24 | 7.1 | -0.2 | -0.2 | 2.574 | 0.0", "10.5 | 1.84 | 16.0 | -0.4 | -0.3 | 2.581 | 0.0", "14.0 | 2.4 | 28.4 | -0.7 | -0.4 | 2.587 | 0.0", "17.5 | 2.88 | 44.0 | -1.0 | -0.6 | 2.594 | 0.0", "21.0 | 3.29 | 62.3 | -1.5 | -0.8 | 2.602 | 0.0", "24.5 | 3.64 | 83.0 | -2.0 | -1.0 | 2.611 | 0.0", "28.0 | 3.93 | 105.7 | -2.7 | -1.3 | 2.621 | 0.0", "31.5 | 4.17 | 129.9 | -3.4 | -1.6 | 2.632 | 0.0", "35.0 | 4.35 | 155.5 | -4.2 | -2.0 | 2.644 | 0.0", "38.5 | 4.45 | 181.8 | -5.1 | -2.3 | 2.661 | 0.0", "42.0 | 4.36 | 208.0 | -6.2 | -2.8 | 2.68 | 0.0"]}, "path_PBEsol_strain_percent_and_stress_GPa": "0.0 0.0; 1.4 0.23; 3.5 0.59; 7.0 1.16; 10.5 1.73; 14.0 2.23; 17.5 2.66; 21.0 3.02; 24.5 3.31; 28.0 3.52; 31.5 3.67; 33.5 3.7; 35.0 3.68; 36.8 3.63; 38.5 3.48", "path_RPBE_strain_percent_and_stress_GPa": "0.0 0.0; 1.4 0.22; 3.5 0.58; 7.0 1.16; 10.5 1.72; 14.0 2.24; 17.5 2.69; 21.0 3.08; 24.5 3.4; 28.0 3.66; 31.5 3.86; 35.0 4.01; 38.5 4.06; 42.0 3.95", "at_the_highest_stress_r2SCAN": {"space_group": "Cm (8)", "stresses_xx_yy_zz_yz_xz_xy_GPa_tension_positive": [0.0, 0.01, 0.03, 0.0, 4.45, 0.0], "bonds_in_the_cell_with_their_lengths_unstrained_and_here_ang": ["2 In–P: 2.56 to 2.66", "2 In–Si: 2.56 to 2.65", "2 In–P: 2.56 to 2.65", "1 In–P: 2.57 to 2.66", "1 In–P: 2.57 to 2.65", "3 In–P: 2.57 to 2.63", "2 In–P: 2.56 to 2.61", "4 more sets", "2 In–P: 2.57 to 2.56", "4 In–P: 2.57 to 2.55", "2 In–P: 2.56 to 2.52"], "structure": {"cell_ang": [[0.422, 4.45, 6.682], [0.422, -4.45, 6.682], [7.058, 0.0, 6.682]], "atoms_ang": ["In -0.084 0.000 0.081", "In 3.467 0.000 3.436", "P 4.550 0.000 5.807", "In 0.195 -2.280 3.372", "P 1.244 -2.245 5.811", "In 3.694 -2.236 6.733", "P 4.758 -2.244 9.133", "In 0.195 2.280 3.372", "P 1.244 2.245 5.811", "In 3.694 2.236 6.733", "P 4.758 2.244 9.133", "In 0.394 0.000 6.681", "P 1.479 0.000 9.106", "In 3.957 0.000 10.055", "P 4.987 0.000 12.470", "Si 0.983 0.000 2.504"]}}, "gaps_there_on_HSE06's_mesh_eV": {"HSE06": 0.0, "r2SCAN": 0.0}, "run_times": ["r²SCAN relaxation of the crystal, in VASP, 2 runs (2 atoms): 41 to 186 s each on 16 vCPUs (AMD EPYC, Intel Xeon).", "r²SCAN relaxations of the crystal with its guest, in VASP (16 atoms): 1,007 s on 32 vCPUs (AMD EPYC).", "r²SCAN relaxation of the crystal, in VASP (16 atoms): 4,006 s on 32 vCPUs (Intel Xeon).", "r²SCAN relaxations along the path, in VASP, 8 runs (16 atoms): 1,153 to 7,764 s each on 32 vCPUs (AMD EPYC, Intel Xeon).", "r²SCAN relaxations along the path, in VASP, 7 runs (2 atoms): 278 to 1,731 s each on 16 vCPUs (AMD EPYC, Intel Xeon).", "r²SCAN phonons and stiffness of the unstrained crystal, in VASP (32 atoms): 2,566 s on 32 vCPUs (AMD EPYC).", "r²SCAN phonons and stiffness of the strained crystal, in VASP (32 atoms): 9,819 s on 32 vCPUs (Intel Xeon).", "r²SCAN single point at the peak, and a trial of moments, in VASP (16 atoms): 2,053 s on 32 vCPUs (AMD EPYC).", "HSE06 single point at the peak, in VASP (16 atoms): 2,300 s on 32 vCPUs (AMD EPYC).", "r²SCAN single point at the peak, in VASP (16 atoms): 65 s on 32 vCPUs (AMD EPYC).", "PBEsol relaxation of the crystal, in VASP (16 atoms): 172 s on 32 vCPUs (AMD EPYC).", "PBEsol relaxations along the path, in VASP, 4 runs (16 atoms): 703 to 1,472 s each on 32 vCPUs (AMD EPYC).", "PBEsol relaxation of the crystal, in VASP (2 atoms): 33 s on 16 vCPUs (AMD EPYC).", "PBEsol relaxations along the path, in VASP (2 atoms): 707 s on 16 vCPUs (AMD EPYC).", "RPBE relaxation of the crystal, in VASP (16 atoms): 242 s on 32 vCPUs (AMD EPYC).", "RPBE relaxations along the path, in VASP, 4 runs (16 atoms): 1,224 to 1,563 s each on 32 vCPUs (AMD EPYC).", "RPBE relaxation of the crystal, in VASP (2 atoms): 25 s on 16 vCPUs (Intel Xeon).", "RPBE relaxations along the path, in VASP (2 atoms): 771 s on 16 vCPUs (AMD EPYC)."]}